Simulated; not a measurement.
{"formula": "Ca3AgIn3Si2", "space_group": "P-62m", "property": "plasma frequency and Fermi velocity", "method": {"name": "r²SCAN", "program": "The DFT code and BoltzTraP2 26.3.1", "known_error": "In our tests on 28 metals, its plasma frequencies missed the measured ones by 13% in the median and were mostly too high, most of all in the magnets Fe and FeSn, at 1.7 and 2.6 times the measured."}, "notes": ["BoltzTraP2 interpolated the bands from 96 irreducible k-points. The sums over the Fermi surface are at 300 K, without spin–orbit coupling. The plasma frequency is Drude's, unscreened. All electrons are taken to have one mean free path λ, which isn't calculated. Correlations that make electrons heavier are left out."], "structure": {"cell": {"a": 7.323, "c": 4.51}, "sites": [["Ca", "3f", 0.4217, 0, 0], ["Ag", "1a", 0, 0, 0], ["In", "3g", 0.7475, 0, 0.5], ["Si", "2d", "1/3", "2/3", 0.5]], "relaxed_in": "r²SCAN", "starting_structure": "a guess, made by putting other elements into a known structure and scaling its cell"}, "values": {"plasma_frequency_eV": 3.08, "rms_fermi_velocity_1e5_m_per_s": 6.95, "resistivity_times_mean_free_path_1e-16_ohm_m2": 37.2, "lowest_plasma_frequency_eV": 3.02, "highest_plasma_frequency_eV": 3.2, "resistivity_times_mean_free_path_along_best_axis_1e-16_ohm_m2": 31.7, "resistivity_times_mean_free_path_along_worst_axis_1e-16_ohm_m2": 40.7}, "ground_state": {"method": "r²SCAN", "program": "dft", "energy_above_hull_meV_per_atom": 50, "magnetic_order": "none"}, "notes_on_the_results": {"notes": ["The plasma frequency is 3.02 eV in the ab plane and 3.20 along c, with a root mean square of 3.08. On their own k-mesh, these sums have 0.17 states per eV and atom at the Fermi level.", "The resistivity times λ is 40.7 × 10⁻¹⁶ Ω m² in the ab plane and 31.7 along c, with a harmonic mean of 37.2."]}, "run_times": {"this_property": ["r²SCAN single point with band energies, 2 runs (9 atoms, 243 k-points): 52 s (bands at 48 k-points) and 83 s (bands at 96 k-points) on 4 vCPUs (AMD EPYC).", "r²SCAN single point with band energies (9 atoms, 243 k-points, bands at 320 k-points): 19 s on 16 vCPUs (AMD EPYC).", "BoltzTraP2, band interpolation and Boltzmann transport, 2 runs (9 atoms, 5 bands): 5 s (96 irreducible k-points) and 6 s (48 irreducible k-points) on 4 vCPUs (Intel Xeon).", "Together these used 15 vCPU-minutes."]}}